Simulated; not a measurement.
{"material": "amorphous Si₄₂La₃₅Al₂₃ oxynitride with 14% N", "family": "silicate, aluminate and oxynitride glasses", "design": {"Al": 23, "Mg": 0, "Sr": 0, "La": 35, "Y": 0, "Sc": 0, "Ta": 0, "Ti": 0, "nitrogen": 14}, "nominal_atomic_percent": {"Si": 16.16, "La": 13.47, "Al": 8.85, "O": 52.9, "N": 8.61}, "method": "One small cell of this glass, which a learned potential quenched from the melt. r²SCAN in the DFT code relaxed the atoms without spin, in a cell whose volume the potential had set, and HSE06 was run on the result. A gap lies between a cell's highest filled and lowest empty levels at Γ, so tail and defect states count. The formation energy is from the elements' crystals and O₂ and N₂ molecules, with no correction. The quench is many orders of magnitude faster than any real melt's, and the glass has no hydrogen or pores, so a deposited film may be denser or lighter. This composition may crystallise, unmix or lose nitrogen when it is really melted.", "check_against_measurements": "None of these values has been checked against measurements.", "atoms_in_the_cell": {"Al": 7, "La": 10, "N": 7, "O": 41, "Si": 13}, "shows_crystalline_order": false, "formation_energy_ev_per_atom": -2.976, "r2scan_gap_ev": 3.117, "hse06_gap_ev": 4.061, "relaxation": {"converged": true, "steps": 14, "energy_change_ev": -0.205, "largest_force_left_ev_per_angstrom": 0.063}, "structure_from_the_learned_potential": {"cubic_cell_side_angstrom": 10.308, "positions_angstrom": {"Al": [[9.05, 0.694, 2.36], [0.398, 5.605, 1.679], [3.809, 3.852, 8.177], [7.597, 6.363, 7.56], [9.325, 10.121, 5.062], [1.85, 1.483, 8.013], [2.743, 4.276, 5.024]], "La": [[6.037, 1.443, 4.436], [4.606, 6.586, 5.663], [0.971, 7.605, 6.038], [2.192, 0.163, 3.743], [5.63, 8.103, 9.441], [1.252, 9.396, 0.063], [8.0, 5.561, 3.753], [9.883, 2.968, 9.815], [5.823, 1.26, 8.252], [3.725, 3.74, 1.543]], "N": [[6.766, 6.027, 9.097], [7.141, 8.015, 1.405], [3.18, 7.579, 10.27], [7.946, 3.535, 8.425], [1.286, 3.15, 4.629], [5.649, 2.018, 1.868], [9.672, 7.918, 10.04]], "O": [[9.988, 1.223, 5.79], [8.356, 1.891, 1.256], [6.369, 7.387, 3.979], [3.919, 6.849, 7.848], [0.869, 2.842, 7.38], [9.356, 6.37, 7.728], [2.018, 10.205, 7.233], [0.936, 1.166, 9.487], [4.546, 7.214, 2.243], [1.459, 3.448, 1.626], [3.89, 4.102, 3.692], [2.266, 8.709, 2.169], [5.15, 0.054, 0.025], [2.223, 5.979, 5.179], [3.191, 8.578, 5.581], [9.146, 3.692, 5.834], [7.244, 5.238, 6.214], [0.01, 5.319, 10.216], [7.31, 3.468, 3.242], [5.329, 3.659, 9.132], [3.764, 4.301, 6.499], [1.334, 6.896, 8.491], [6.692, 0.029, 6.116], [0.21, 1.566, 2.801], [2.089, 6.063, 1.915], [3.421, 2.148, 8.331], [9.487, 6.846, 2.193], [0.418, 9.23, 4.47], [3.288, 1.006, 1.784], [4.558, 9.67, 7.704], [8.189, 0.355, 3.818], [2.917, 4.889, 9.329], [6.597, 2.695, 6.288], [7.337, 9.712, 8.511], [9.936, 4.419, 2.83], [3.867, 0.749, 5.457], [9.534, 9.544, 1.584], [7.142, 4.079, 0.685], [6.682, 7.745, 6.941], [5.313, 9.707, 2.667], [8.902, 8.96, 6.32]], "Si": [[3.491, 9.876, 6.538], [0.657, 3.129, 3.023], [8.828, 8.064, 1.211], [4.846, 0.578, 1.503], [2.874, 6.504, 9.024], [7.09, 2.835, 1.755], [6.787, 4.414, 9.388], [3.026, 7.379, 1.628], [0.184, 2.729, 5.894], [7.745, 3.718, 6.737], [10.113, 6.601, 9.159], [7.429, 9.209, 6.971], [5.941, 8.113, 2.57]]}}, "structure_relaxed_by_dft": {"cubic_cell_side_angstrom": 10.308, "positions_angstrom": {"Al": [[9.074, 0.711, 2.352], [0.518, 5.507, 1.69], [3.81, 3.877, 8.193], [7.629, 6.342, 7.521], [9.342, 10.061, 5.04], [1.86, 1.493, 8.099], [2.802, 4.27, 5.017]], "La": [[5.983, 1.48, 4.446], [4.597, 6.633, 5.715], [0.911, 7.498, 5.986], [2.091, 0.135, 3.807], [5.615, 8.094, 9.442], [1.286, 9.358, 10.25], [7.828, 5.715, 3.323], [9.826, 3.001, 9.752], [5.781, 1.275, 8.298], [3.742, 3.704, 1.548]], "N": [[6.788, 6.032, 9.067], [7.223, 7.909, 1.554], [3.162, 7.581, 10.258], [7.898, 3.504, 8.382], [1.301, 3.212, 4.636], [5.677, 2.018, 1.722], [9.626, 7.929, 9.99]], "O": [[0.048, 1.052, 5.599], [8.384, 1.896, 1.225], [6.27, 7.477, 4.047], [3.94, 6.807, 7.887], [0.848, 2.773, 7.377], [9.391, 6.311, 7.718], [2.037, 10.178, 7.429], [0.937, 1.237, 9.578], [4.587, 7.288, 2.173], [1.395, 3.626, 1.68], [3.959, 4.042, 3.699], [2.291, 8.765, 2.12], [4.937, 10.272, 0.056], [2.32, 5.984, 5.135], [3.071, 8.579, 5.641], [9.082, 3.356, 5.844], [7.358, 5.232, 6.143], [0.032, 5.319, 10.206], [7.257, 3.477, 3.187], [5.307, 3.699, 9.193], [3.775, 4.294, 6.509], [1.329, 6.942, 8.493], [6.701, 0.086, 6.145], [0.214, 1.621, 2.795], [2.174, 6.081, 1.963], [3.427, 2.17, 8.365], [9.608, 6.836, 2.127], [0.32, 9.025, 4.406], [3.318, 1.12, 1.972], [4.584, 9.612, 7.687], [8.213, 0.388, 3.825], [2.871, 4.886, 9.331], [6.449, 2.755, 6.281], [7.3, 9.751, 8.564], [9.865, 4.457, 2.895], [3.785, 0.734, 5.51], [9.568, 9.551, 1.582], [7.208, 4.118, 0.666], [6.734, 7.77, 6.973], [5.346, 9.761, 2.682], [8.923, 9.04, 6.411]], "Si": [[3.442, 9.862, 6.605], [0.607, 3.188, 3.063], [8.893, 8.068, 1.213], [4.806, 0.594, 1.516], [2.854, 6.494, 9.033], [7.111, 2.832, 1.701], [6.784, 4.422, 9.362], [3.039, 7.419, 1.619], [0.233, 2.621, 5.865], [7.702, 3.68, 6.676], [10.115, 6.594, 9.155], [7.429, 9.261, 7.019], [5.941, 8.184, 2.61]]}}, "run_times": ["a learned potential's quench at 7 K/ps in LAMMPS, 4 melts to a run, 4 runs (398 to 400 atoms): 2,531 to 5,388 s each on 4 vCPUs (AMD EPYC, Intel Xeon).", "a learned potential's quench of 6 small cells in LAMMPS (78 atoms): 360 s on 4 vCPUs (AMD EPYC).", "r²SCAN relaxation, 6 runs (78 to 83 atoms): 32 to 133 s each on 16 vCPUs (AMD EPYC, Intel Xeon).", "r²SCAN single point, 6 runs (78 to 83 atoms): 7 to 19 s each on 16 vCPUs (AMD EPYC, Intel Xeon).", "HSE06 single point, 6 runs (78 to 83 atoms): 20 to 51 s each on 16 vCPUs (AMD EPYC, Intel Xeon)."]}